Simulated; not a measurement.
{"formula": "Mg6IrPt5", "space_group": "Cmmm", "property": "orbital make-up of the electronic states", "method": {"name": "r²SCAN, with Löwdin's projections of the states", "program": "our DFT code", "known_error": "In our tests on 61 crystals, our DFT code and VASP agreed within 0.05 eV on a centre and 1 point on a share nine times in ten, but another choice of orbitals often changes a share by 10 to 60% of itself, and typically moves a centre by 0.1 eV, or by 0.3 for an early metal's d and 0.7 for a metal's p."}, "notes": ["Our DFT code projects the states on free atoms' orbitals, made orthogonal by Löwdin's method, and our own script averages over energy, so counts and shares are approximate.", "A shell's centre is the mean energy of the middle 80% of its filled states, over all its element's atoms, and its marks are the means around their 10% and 90% points. Its count includes its share of the bonds, so a formally empty shell has one too.", "Energies are from the Fermi level, and states are counted down to −12 eV. A shell may have gaps between its marks, so its centre is a mean and needn't be a level. Weight in a distant band can pull a mark far out, and the centre too.", "Densities of states are of both spins, and are converged to about 5%, except beside narrow peaks and in dips. Those at the Fermi level are averaged over about 0.1 eV, so beside a steep edge they take in its tail.", "These states are calculated without spin–orbit coupling, which would split Ir 5d and Pt 5d."], "caution": "Some of these results are doubtful; see the notes after them.", "structure": {"cell": {"a": 4.249, "b": 12.74, "c": 6.791}, "sites": [["Mg", "4k", 0, 0, 0.2472], ["Mg", "8n", 0, 0.3343, 0.2472], ["Ir", "2b", 0.5, 0, 0], ["Pt", "2c", 0.5, 0, 0.5], ["Pt", "4i", 0, 0.1665, 0], ["Pt", "4j", 0, 0.1677, 0.5]], "relaxed_in": "r²SCAN", "starting_structure": "a guess, made by putting other elements into another crystal's structure, and relaxing or resizing it with learned potentials"}, "values": {"filled_shells": {"Ir 5d": {"electrons_per_atom": 8.6, "centre_eV": -2.06, "lower_mark_eV": -4.2, "upper_mark_eV": -0.9}, "Pt 5d": {"electrons_per_atom": 9.4, "centre_eV": -3.23, "lower_mark_eV": -4.8, "upper_mark_eV": -1.6}}, "states_at_the_fermi_level_per_eV_per_atom": 0.25, "mean_states_per_eV_per_atom_in_ranges_from_the_fermi_level": {"−1.5 to 0 eV": 0.54, "−0.3 to 0 eV": 0.29, "0 to 0.3 eV": 0.23, "0 to 1.5 eV": 0.25}, "shares_at_the_fermi_level_percent": {"Pt 5d": 23, "Ir 5d": 19, "the rest": 58}, "states_at_the_fermi_level_per_eV_per_atom_of_its_element": {"Ir 5d": 0.56, "Pt 5d": 0.14}}, "ground_state": {"method": "r²SCAN", "program": "our DFT code", "energy_above_hull_meV_per_atom": 14, "magnetic_order": "none"}, "notes_on_the_results": {"notes": ["Within 1.5 eV of the Fermi level the density of states, per eV and atom and averaged over about 0.1 eV, is highest (1.13) at −1.40 eV. Within 1.5 eV of the Fermi level it is lowest (0.20) at +0.55 eV.", "The rest of the states lies in shells that aren't named, such as most elements' outer s, or in no orbital, as between the atoms. At the Fermi level it is so large that the named shells are a poor description. Most metals' empty p shells aren't projected on, so their neighbours' counts and shares take in part of that weight."]}, "run_times": {"this_property": ["Our DFT code, r²SCAN single point with density of states (12 atoms, 486 k-points, 2,560-point k-mesh for the density of states): 34 s on 16 vCPUs (AMD EPYC)."]}}